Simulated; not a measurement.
{"formula": "GdSiO", "space_group": "R-3m", "property": "Bader charges", "method": {"name": "r²SCAN, with Bader's analysis of the density", "program": "our DFT code", "known_error": "In our tests on over 100 crystals, our DFT code's and VASP's mean charges of an element differed by 0.01 e in the median, and by about 0.3 e at most, in perchlorates, where our DFT code's match a calculation with all the electrons."}, "notes": ["A Bader charge is not an oxidation state: in a salt it's usually smaller, and in an alloy it also counts how the atoms share the space.", "Our own script averages the atoms' charges, and gives any maximum of the density on a bond between two like atoms of a non-metal or metalloid to those atoms.", "The remaining notes are on the crystal's structure and ground state.", "r²SCAN can choose the wrong magnetic order, or give one to a crystal that really has none."], "structure": {"cell": {"a": 3.823, "c": 25.344}, "sites": [["Gd", "6c", 0, 0, 0.2244], ["Si", "6c", 0, 0, 0.3523], ["O", "6c", 0, 0, 0.1316]], "relaxed_in": "r²SCAN", "starting_structure": "a guess, made by putting other elements into another crystal's structure, and relaxing or resizing it with learned potentials"}, "values": {"mean_charges_e": {"Gd": 1.97, "Si": -0.58, "O": -1.39}, "mean_basin_volumes_Å3": {"Gd": 15.9, "Si": 23.1, "O": 14.5}}, "ground_state": {"method": "r²SCAN", "program": "our DFT code", "energy_above_hull_meV_per_atom": 0, "magnetic_order": "antiferromagnetic"}, "notes_on_the_results": {"notes": ["The remaining notes are on the crystal's structure and ground state.", "At its size, the gap in r²SCAN is typically 20 to 40% too narrow, by our tests, and can be under half the real one."]}, "run_times": {"this_property": ["Our DFT code, r²SCAN single point with Bader charges (12 atoms, 216 k-points, spin-polarised): 19 s on 16 vCPUs (AMD EPYC)."]}}